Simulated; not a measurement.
{"what": "One Cl atom of 5 eV hits a monolayer of MoS₂, along the normal, as an ion from a plasma would", "aimed_at": "a point 0.1 Å from the highest Mo atom", "series": "Other records change one of the energy, the projectile, the angle, the aim and the surface.", "method": "Born–Oppenheimer dynamics on r²SCAN forces from plane-wave PAW DFT in VASP, at a cutoff of 400 eV, with the PAW files S_GW, Mo_sv_GW and Cl_h, the Γ point, Gaussian smearing of 0.08 eV and no dipole correction. Our script moved the atoms by velocity Verlet, with a varying time step. The slab was relaxed in r²SCAN, to forces of 0.01 eV/Å, and starts at rest, with no thermal or zero-point motion. The Cl arrives as a neutral atom with 5 eV far from the surface, and stands for an ion that has been neutralised on its way in. It starts spin-polarised, and the total spin is free to change. Atoms over 7.1 Å to the side of the first contact have a weak friction, which takes up what would have spread sideways, unless the projectile has touched them or they're off their sites. Spin-polarised states are tried as atoms come loose. They're also tried every 70 steps while a bond is broken. If a trial's state is lower, and the atom or group that gains the moment is loose, that gets the difference back as motion, having been pulled back by too high a state. Otherwise the difference is lost. Whatever comes clear of the slab is taken out of the cell, and its energy is corrected for the rest of its way by calculating it and the slab apart. The run ends 60 fs after the last atom had 1 eV or was on its way out, or at a limit of time or steps. It goes on for up to 510 fs after the hardest collision while a halogen, or a projectile heavier than He, is driven in and most of the energy is potential, since it may then rebound. If a bond has changed, or the slab has gained or lost an atom, it's then relaxed with its back held, which is a sudden quench.", "surface": "The sheet has the bulk crystal's lattice, and hangs free. For this impact it was repeated sideways, to 2.25 times the area. The cell is Mo₃₆S₇₂, over 314 Å², and 3.1 Å thick.", "known_errors": "This is one trajectory, and no yield or mean. The first collision changes smoothly with the aim and the energy, but what leaves and what damage stays can change wholly with a shift of a few tenths of an Å, as a real surface's vibrations would bring. The surface is undamaged, where one under a plasma is soon disordered. The electrons stay in their ground state, so an ion's neutralisation energy and any heating of the electrons are left out. The usual cells' sizes and frictions were tested with the learned potential NEP89 and a ZBL repulsion, on 780 impacts of Ar at 25 to 75 eV on 13 surfaces, against cells of about 800 to 1,500 atoms, which for the amorphous ones were wider but no deeper. The projectile's fate was the same in 97%, and the energy that it kept differed by a mean 0.4% of the impact's. Where either cell lost an atom off its top, both lost as many in about 70%. The counts of broken bonds differed by 28% of their mean. The sheet has no substrate, which would stiffen it, and could catch or send back what passes through. This sort of impact hasn't been checked against measurements.", "depths": "Depths count down from the host's top, which is the highest atom of its own elements in the slab at rest, outside any loose molecule, and are negative above that. Bonds are judged by distance.", "first_atoms_near_the_line_of_flight_in_r²SCAN": [{"atom": "S", "depth_Å": 0.0, "off_the_line_by_Å": 1.77, "bonded_to": "3 Mo", "its_shortest_bond_Å": 2.4, "Bader_charge_e": -0.65}, {"atom": "S", "depth_Å": 0.0, "off_the_line_by_Å": 1.8, "bonded_to": "3 Mo", "its_shortest_bond_Å": 2.4, "Bader_charge_e": -0.65}, {"atom": "S", "depth_Å": 0.0, "off_the_line_by_Å": 1.93, "bonded_to": "3 Mo", "its_shortest_bond_Å": 2.4, "Bader_charge_e": -0.65}, {"atom": "Mo", "depth_Å": 1.56, "off_the_line_by_Å": 0.1, "bonded_to": "6 S", "its_shortest_bond_Å": 2.4, "Bader_charge_e": 1.29}], "outcome_in_r²SCAN": "The Cl is reflected, and keeps 1.41 eV (28.2% of its energy). Nothing else leaves within 222 fs. No bond is left broken or new.", "the_trajectory_in_r²SCAN": {"fs": 222, "steps": 76, "the_projectile's_greatest_depth_Å": -1.1, "its_closest_approaches_Å": {"Mo": 2.73, "S": 2.05}, "what_came_clear": [{"what": "Cl", "through": "the top", "clear_after_fs": 163, "kinetic_energy_far_away_eV": 1.41, "degrees_from_the_normal": 33, "turned_by_degrees": 147, "cost_of_the_rest_of_its_way_when_taken_out_eV": 0.21}], "greatest_kinetic_energy_of_one_of_the_slab's_atoms_eV": {"S": {"in_the_trajectory": 0.75, "from_a_head-on_collision_of_two_free_atoms": 4.99}, "Mo": {"in_the_trajectory": 0.26, "from_a_head-on_collision_of_two_free_atoms": 3.94}}, "where_the_energy_is_at_the_end_eV": {"the_motion_of_all_that_left": 1.41, "the_motion_of_all_that_stayed": 1.75, "potential_energy": 1.74, "taken_up_by_friction": 0.06, "lost_by_the_total's_error": 0.03}, "some_steps": {"columns": ["fs", "the projectile's depth, Å", "its kinetic energy, eV", "its nearest atom, Å", "the slab's kinetic energy, eV", "the potential energy, eV"], "rows": [[1.3, -3.28, 5.29, "S 3.73", 0.0, -0.29], [13.0, -2.65, 5.35, "S 3.19", 0.0, -0.35], [24.8, -2.02, 4.81, "S 2.68", 0.01, 0.19], [40.9, -1.32, 1.85, "S 2.18", 0.26, 2.89], [47.2, -1.17, 0.74, "S 2.08", 0.63, 3.64], [75.6, -1.35, 1.12, "S 2.30", 1.09, 2.77], [97.5, -1.94, 1.93, "S 2.47", 1.49, 1.56], [116.5, -2.51, 2.01, "S 2.66", 1.71, 1.25], [136.0, -3.06, 1.8, "S 3.19", 1.8, 1.37], [156.6, -3.61, 1.64, "S 3.85", 2.2, 1.11], [200.5, null, null, null, 1.85, 1.67]]}}, "the_hardest_collision": {"about": "The step with the greatest force on the projectile, before anything had left. Its potential energy counts from the slab at rest and the projectile far away, and is a single point in each method on r²SCAN's structures.", "fs": 47.2, "depth_Å": -1.17, "nearest_atom": "S", "distance_Å": 2.08, "r²SCAN_force_eV_per_Å": 7.9, "the_projectile's_kinetic_energy_eV": 0.74, "potential_energy_eV": {"r²SCAN": 3.64, "r²SCAN+rVV10": 3.46, "PBEsol": 2.7, "RPBE": 3.91}, "the_methods'_spread": "1.21 eV, which is 24% of the impact's energy"}, "starting_structure": {"about": "36 atoms at and beneath the first contact, relaxed in r²SCAN. All places are in Cartesian Å, with x and y from the aim, and z from the host's top. The line of flight crosses x = y = 0 at z = -1.56.", "cell": [[-19.039, 0.0, 0.0], [-9.52, -16.488, 0.0], [0.0, 0.0, 17.1]], "r²SCAN_gap_on_these_k-points_eV": 1.78, "atoms": ["S 1.49 -0.95 0.00", "S -0.09 1.80 0.00", "S -1.68 -0.95 0.00", "S 3.08 1.80 0.00", "S -0.09 -3.70 0.00", "S -3.27 1.80 0.00", "S 4.67 -0.95 0.00", "S 1.49 4.55 0.00", "S 3.08 -3.70 0.00", "S -1.68 4.55 0.00", "S -3.27 -3.70 0.00", "S -4.85 -0.95 0.00", "Mo -0.09 -0.03 -1.56", "Mo 3.08 -0.03 -1.56", "Mo 1.49 2.71 -1.56", "Mo 1.49 -2.78 -1.56", "Mo -1.68 2.71 -1.56", "Mo -1.68 -2.78 -1.56", "Mo -3.27 -0.03 -1.56", "Mo 4.67 2.71 -1.56", "Mo 4.67 -2.78 -1.56", "Mo -0.09 5.46 -1.56", "Mo -0.09 -5.53 -1.56", "Mo -4.85 2.71 -1.56", "S 1.49 -0.95 -3.11", "S -0.09 1.80 -3.11", "S -1.68 -0.95 -3.11", "S 3.08 1.80 -3.11", "S -0.09 -3.70 -3.11", "S -3.27 1.80 -3.11", "S 4.67 -0.95 -3.11", "S 1.49 4.55 -3.11", "S 3.08 -3.70 -3.11", "S -1.68 4.55 -3.11", "S -3.27 -3.70 -3.11", "S -4.85 -0.95 -3.11"]}, "run_times": ["r²SCAN relaxation in VASP (108 atoms): 1,553 s on 32 vCPUs (AMD EPYC).", "single points of a free atom or molecule in VASP, in several spin states (r²SCAN) (1 atoms): 28 s on 16 vCPUs (AMD EPYC).", "a leg of a r²SCAN trajectory in VASP, 5 runs (109 atoms): 2,124 to 7,681 s each on 32 vCPUs (AMD EPYC).", "single points in VASP (r²SCAN, r²SCAN+rVV10, PBEsol, RPBE), 2 runs (108 to 109 atoms): 1,070 to 1,144 s each on 32 vCPUs (AMD EPYC, Intel Xeon).", "single points of a free atom or molecule in VASP, in several spin states (r²SCAN, r²SCAN+rVV10, PBEsol, RPBE) (1 atoms): 68 s on 16 vCPUs (AMD EPYC).", "r²SCAN single point in VASP, with Bader's charges by critic2 (108 atoms): 309 s on 32 vCPUs (AMD EPYC)."]}